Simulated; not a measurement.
{"property": "how strain changes a point defect's energies", "host": "α-quartz", "formula": "SiO2", "defect": "B on a site of Si paired with C on a site of Si", "symbol": "B_Si–C_Si", "method": "Plane-wave PAW DFT, in a supercell of 144 sites with one k-point away from Γ, Gaussian smearing of 0.01 eV and no symmetry, at 0 K and without vibrations, dispersion or spin–orbit coupling. Each charge starts from its own lowest site, structure and spin, which a search of many sites, rebonded shapes and random moves had found in r²SCAN and HSE06, without strain and with an older build. HSE06 relaxed the atoms to 0.005 eV/Å without strain, and to 0.01 at each strain of the series. DD-r²SCAN and r²SCAN each moved the atoms again, without strain. Each method has its own lattice and elastic constants, and its cutoff's middle is 510 eV in HSE06, 570 eV in DD-r²SCAN and 570 eV in r²SCAN. DD-r²SCAN is a dielectric-dependent global hybrid on r²SCAN, whose 41.7% of exact exchange is the inverse of r²SCAN's optical permittivity. G₀W₀ gives only the slope of the host's gap, on r²SCAN's orbitals and lattice and among 4×4×2 k-points, and warned that its gap or screening isn't converged. Each relaxed cell was searched for lower electronic states, with an open shell's net spin held. A strained one starts from the unstrained structure and magnetic order, so another form may come lower under strain. Dipoles come from the stress less the perfect supercell's, averaged over the defect's own symmetry. Charged formation energies have Kumagai and Oba's correction, with r²SCAN's static permittivity and its slope in the strain. Their dipoles take the band edge's own slope, in place of the program's estimated offset.", "known_error": "Against measurements, and as a share of their mean size, HSE06 missed the volumes of 12 dopants in Si, Ge, GaAs and diamond by 20% on average, the pressure shifts of 16 levels in Si, Ge, GaAs and InP by 19%, and the traceless dipoles of 6 defects in Si and diamond by 26%, with every clear sign right. Most of those levels' shifts are largely the band's own. No other host was checked, and so no oxide or nitride.", "definitions": "Strain and stress are positive in tension. The conventional cell's a lies along x and its b in the plane of x and y, and tensors are listed as xx, yy, zz, yz, xz and xy. The elastic dipole is minus the formation energy's slope in the strain, with the atoms' chemical potentials fixed. The relaxation volume is that energy's slope in the pressure, where 1 Å³ is 6.24 meV/GPa. It's the crystal's change of volume at a fixed number of sites. An atom's listed neighbours are only its nearest, and may leave out bonds that are over about a tenth longer. A charged defect's values depend on where its electrons go, and have the Fermi level tied to the valence band's top unless they name the conduction band. Where a strain splits either edge, dipoles and slopes take its mean, while the series takes the highest valence state and the lowest conduction one. Under biaxial strain the crystal is a film on the named plane with a free face, and under uniaxial stress a bar along the named direction with free sides, both by linear elasticity. Slopes are for the printed orientation under each equivalent plane or direction. The series takes at each sign the one that lowers the energy most, as if the defect could turn. Each charge is oriented and turned by itself, so the difference of two charges' printed slopes needn't be a level's. The values hold only for the printed form and its copies under the host's symmetry. Any form on an unlike site or along an unlike bond wasn't strained, though it can lie close in energy and have slopes of the other sign.", "notes": ["In this host relaxation volumes, and the slopes that follow from them, can depend on the supercell's size. In r²SCAN a larger supercell changed 5 of 14 tested states' relaxation volumes in this host by 12 to 26%.", "A charged state's volume from the pressure series' energies is rough in this host. A level that involves a strongly relaxed state can depend on the cell. ", "At the charge -1: In the search this pair lay above its separated parts at every Fermi level, so it isn't bound, and would last only while they can't move.", "By the search it can also take the charge +1, at which it wasn't strained.", "All the methods share a supercell and k-point that needn't have the host's symmetry. Where an unpaired electron has nearly equal orbitals to choose from, that can pick one or turn the dipole."], "host_crystal": {"space_group": "P3_221", "a_b_c_Å": {"HSE06": [4.982, 4.982, 5.467], "DD-r²SCAN": [4.904, 4.904, 5.392], "r²SCAN": [4.919, 4.919, 5.416]}, "volume_per_atom_Å3": {"HSE06": 13.06, "DD-r²SCAN": 12.48, "r²SCAN": 12.61}, "bulk_modulus_GPa": {"HSE06": 32, "DD-r²SCAN": 36, "r²SCAN": 38}, "elastic_constants_in_HSE06_GPa": {"C11": 87, "C12": -3, "C13": 7, "C14": 20, "C24": -20, "C33": 94, "C44": 55, "C56": 20, "C66": 45}, "band_gap_eV": {"HSE06": 7.7, "DD-r²SCAN": 10.63, "r²SCAN": 6.61}, "gap_under_pressure_meV_per_GPa": {"HSE06": 105.0, "DD-r²SCAN": 129.0, "r²SCAN": 93.1, "G₀W₀": 77.2}, "dipole_to_add_per_unit_charge_for_the_conduction_band_in_HSE06_eV": [3.5, 3.5, 3.0, 0.0, 0.0, 0.0]}, "states": [{"charge": 0, "net_spin_μB": 1, "structure_in_HSE06": {"point_group_within_0.04_Å": "1", "in_words": "One C lies between the sites, with 3 O at 1.19 to 1.34 Å. One B has 3 O at 1.36 to 1.37 Å, and lies 0.64 Å from a site of Si, which in the perfect crystal has 4 neighbours at a mean 1.61 Å. A site of Si, which in the perfect crystal has 4 neighbours at a mean 1.61 Å, is empty, with 2 O at 1.45 to 1.47 Å and 2 O at 1.70 to 1.82 Å from its middle. The host's other largest moves are O by 0.72 Å and O by 0.40 Å. The largest moments, in μB, are 0.88 on O.", "nearest_atoms_Å": ["C 0.11 -0.71 -1.22", "B -0.65 1.71 1.74", "O -0.40 0.12 -0.53", "O -1.05 2.60 0.79", "O 1.22 -0.50 -1.95", "O -0.36 -1.94 -1.31", "O -1.54 0.96 2.46", "O 0.68 1.61 2.03", "O 1.57 -1.64 0.80"]}, "Bader_charges_and_volumes_in_HSE06": "C +2.40 e and 2.8 Å³; B +2.46 e and 1.4 Å³; the perfect host's O -1.68 e and 18.2 Å³; the perfect host's Si +3.35 e and 2.7 Å³", "elastic_dipole_eV": {"HSE06": [-2.6, -4.0, 1.3, 0.0, -1.2, -5.0], "DD-r²SCAN": [-2.4, -4.7, 1.2, 0.0, -0.9, -4.2], "r²SCAN": [-2.2, -4.5, 1.0, 0.4, -0.7, -3.5]}, "relaxation_volume_Å3": {"HSE06": -9.8, "DD-r²SCAN": -9.7, "r²SCAN": -9.1}, "slopes_of_the_formation_energy": {"meV_per_%_of_biaxial_strain": {"(0 0 1)": {"HSE06": 67, "DD-r²SCAN": 72, "r²SCAN": 70}}, "meV_per_%_of_strain_under_uniaxial_stress": {"[1 0 0]": {"HSE06": 25, "DD-r²SCAN": 18, "r²SCAN": 17}, "[1 1 0]": {"HSE06": 77, "DD-r²SCAN": 76, "r²SCAN": 69}, "[0 1 0]": {"HSE06": -5, "DD-r²SCAN": -1, "r²SCAN": 2}}}}, {"charge": -1, "net_spin_μB": 0, "structure_in_HSE06": {"point_group_within_0.1_Å": "1", "in_words": "One C has 4 O at 1.32 to 1.44 Å, and lies 0.23 Å from a site of Si, which in the perfect crystal has 4 neighbours at a mean 1.61 Å. One B has 4 O at 1.46 to 1.55 Å, and lies 0.17 Å from a site of Si, which in the perfect crystal has 4 neighbours at a mean 1.61 Å. The host's other largest moves are O by 0.33 Å, O by 0.32 Å, Si by 0.31 Å and O by 0.31 Å.", "nearest_atoms_Å": ["C -0.60 0.93 -0.80", "B 0.54 -0.96 0.80", "O 0.15 0.40 0.16", "O -1.46 0.02 -1.44", "O -1.47 1.93 -0.30", "O 0.21 1.54 -1.81", "O 0.73 -1.97 -0.24", "O -0.48 -1.40 1.73", "O 1.79 -0.70 1.54", "Si 2.86 -1.09 2.64"]}, "Bader_charges_and_volumes_in_HSE06": "C +2.29 e and 2.3 Å³; B +2.47 e and 1.2 Å³", "elastic_dipole_eV": {"HSE06": [-7.6, -12.3, -12.7, -0.1, -0.6, 1.7], "DD-r²SCAN": [-7.2, -12.3, -12.9, 0.2, -0.6, 1.7], "r²SCAN": [-6.8, -11.6, -12.3, 0.2, -0.4, 1.5]}, "relaxation_volume_Å3": {"HSE06": -53.7, "DD-r²SCAN": -47.4, "r²SCAN": -42.1}, "relaxation_volume_with_the_Fermi_level_at_the_conduction_band_Å3": {"HSE06": -70.5, "DD-r²SCAN": -68.1, "r²SCAN": -57.0}, "slopes_of_the_formation_energy": {"meV_per_%_of_biaxial_strain": {"(0 0 1)": {"HSE06": 180, "DD-r²SCAN": 175, "r²SCAN": 155}}, "meV_per_%_of_strain_under_uniaxial_stress": {"[1 0 0]": {"HSE06": 61, "DD-r²SCAN": 46, "r²SCAN": 37}, "[1 1 0]": {"HSE06": 81, "DD-r²SCAN": 70, "r²SCAN": 62}, "[0 1 0]": {"HSE06": 116, "DD-r²SCAN": 108, "r²SCAN": 95}}}}], "levels": [{"transition": "(0/-1)", "notes": ["These charges' lowest forms are different centres, on unlike sites, along unlike axes or with their parts exchanged. So this level and its shifts hold only if the defect can move from one to the other."], "above_the_valence_band_eV": {"HSE06": 3.35, "DD-r²SCAN": 4.99, "r²SCAN": 2.3}, "growth_of_its_distance_from_the_valence_band_meV_per_GPa": {"HSE06": -274, "DD-r²SCAN": -235, "r²SCAN": -206}, "growth_of_its_distance_from_the_conduction_band_meV_per_GPa": {"HSE06": 379, "DD-r²SCAN": 364, "r²SCAN": 299}}], "agreement_of_the_methods": "Each of the defect's volumes and slopes has 3 methods. Of the 12 that aren't close to zero, they agree on every sign, and their range is a median 20% of the largest size. They agree on the order of the charges' volumes.", "series_in_HSE06": {"hydrostatic_pressure": {"volume_change_%": [-1.5, 0.0, 1.5], "pressure_GPa": [0.52, 0.0, -0.45], "band_gap_eV": [7.754, 7.702, 7.649], "charge_0": {"change_in_formation_energy_meV": [-30, 0, 31], "mean_distance_from_C_to_its_2_nearest_O_Å": [1.261, 1.261, 1.261], "mean_distance_from_B_to_its_3_nearest_O_Å": [1.366, 1.367, 1.367]}, "charge_-1": {"change_in_formation_energy_meV": [-158, 0, 158], "mean_distance_from_C_to_its_4_nearest_O_Å": [1.394, 1.395, 1.396], "mean_distance_from_B_to_its_4_nearest_O_Å": [1.484, 1.486, 1.487]}, "(0/-1)_between_different_centres_above_the_valence_band_eV": [3.227, 3.355, 3.482]}, "biaxial_strain_on_(0 0 1)": {"strain_%": [-2.0, -1.0, 0.0, 1.0, 2.0], "stress_GPa": [-1.82, -0.88, 0.0, 0.78, 1.53], "volume_change_per_unit_strain": 1.85, "band_gap_eV": [7.834, 7.768, 7.702, 7.633, 7.55], "rise_of_the_valence_top_beyond_its_mean_slope_meV": [-1, -1, 0, 4, 21], "charge_0": {"change_in_formation_energy_meV": [-148, -71, 0, 67, 133], "mean_distance_from_C_to_its_2_nearest_O_Å": [1.26, 1.261, 1.261, 1.261, 1.263], "mean_distance_from_B_to_its_3_nearest_O_Å": [1.365, 1.366, 1.367, 1.367, 1.368]}, "charge_-1": {"change_in_formation_energy_meV": [-350, -177, 0, 178, 355], "mean_distance_from_C_to_its_4_nearest_O_Å": [1.394, 1.394, 1.395, 1.396, 1.397], "mean_distance_from_B_to_its_4_nearest_O_Å": [1.483, 1.484, 1.486, 1.488, 1.49]}, "(0/-1)_between_different_centres_above_the_valence_band_eV": [3.154, 3.249, 3.355, 3.466, 3.576]}, "uniaxial_stress_along_[1 0 0]_unless_another_is_named": {"strain_%": [-1.0, 0.0, 1.0], "stress_GPa": [-0.8, 0.0, 0.8], "volume_change_per_unit_strain": 0.89, "band_gap_eV": [7.733, 7.702, 7.657], "rise_of_the_valence_top_beyond_its_mean_slope_meV": [0, 0, 13], "charge_0": {"direction": ["[1 1 0]", null, "[0 1 0]"], "change_in_formation_energy_meV": [-76, 0, -12], "mean_distance_from_C_to_its_2_nearest_O_Å": [1.26, 1.261, 1.261], "mean_distance_from_B_to_its_3_nearest_O_Å": [1.367, 1.367, 1.367]}, "charge_-1": {"direction": ["[0 1 0]", null, "[1 0 0]"], "change_in_formation_energy_meV": [-112, 0, 53], "mean_distance_from_C_to_its_4_nearest_O_Å": [1.395, 1.395, 1.396], "mean_distance_from_B_to_its_4_nearest_O_Å": [1.485, 1.486, 1.487]}, "(0/-1)_between_different_centres_above_the_valence_band_eV": [3.318, 3.355, 3.42]}}, "run_times": ["HSE06 relaxation and search for lower states of the perfect supercell, in the DFT code (144 atoms): 24 s on one H200.", "HSE06 relaxation and search for lower states, in the DFT code, 3 runs (144 atoms): 26 to 41 s each on one H100.", "HSE06 relaxations and searches for lower states under strain of the perfect supercell, in the DFT code, 2 runs (144 atoms): 36 to 37 s each on one H100.", "HSE06 relaxations and searches for lower states under strain of the perfect supercell, in the DFT code, 3 runs (144 atoms): 38 to 68 s each on one H200.", "HSE06 relaxations and searches for lower states under strain, in the DFT code, 2 runs (144 atoms): 250 to 308 s each on one H100.", "DD-r²SCAN relaxation and search for lower states of the perfect supercell, in the DFT code (144 atoms): 47 s on one H200.", "DD-r²SCAN relaxation and search for lower states, in the DFT code, 2 runs (144 atoms): 62 to 64 s each on one H100.", "r²SCAN relaxation and search for lower states of the perfect supercell, in the DFT code (144 atoms): 97 s on 8 vCPUs (AMD EPYC).", "r²SCAN relaxation and search for lower states, in the DFT code, 2 runs (144 atoms): 244 to 842 s each on 8 vCPUs (Intel Xeon)."]}